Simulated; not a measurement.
{"material": "P-42₁m AgYTe₂(001) on P4₂/nmc HfO₂(001)", "family": "junctions of semiconductors and insulators", "design": {"substrate": "HfO2 P4_2/nmc", "film": "AgYTe2", "fit": 1}, "method": "One abrupt interface between two stoichiometric slabs in vacuum, at 0 K, with the film strained to the substrate. Each crystal was relaxed beforehand in r²SCAN+rVV10 in VASP. The learned potential PET-MAD ranked its faces and endings, and with D3 chose the arrangement, and but for a ferromagnet set the film's thinning and inner displacements and each slab's far face, which DFT holds as they are. r²SCAN+rVV10 in our DFT code (PAW, 480 eV, dipole correction) relaxed up to 6 Å on each side of the interface, and the same atoms of each slab alone, for up to three pairs of endings. The values are those of the pair with the highest work of separation less what its two cuts cost in the potential. Band edges are those of the unstrained bulk crystals in HSE06, plus any spin–orbit shift from r²SCAN in VASP, lined up by the atoms' potentials in each slab's middle, and followed to the interface along any field there.", "check_against_measurements": {"summary": "The valence offsets were compared with published measurements on 103 pairs, whatever face was measured, and the conduction offsets on 40, many of them derived from measured gaps. They were 0.91 and 0.93 eV off (root mean square). Half of the valence offsets were within 0.38 eV, but 19 missed by over 1 eV, and the worst by 3.9 eV. Sorted afterwards, those with a face that is said to be made neutral by a partly filled plane, or with a warning of a field, did no better than predicting no change, and those with a gap of over 6 eV were about 1.2 eV off. The work and the dipole are unchecked. About a fifth of the library was added after this comparison: most of its magnets, ordered alloys and semimetals, every crystal of over 24 atoms, and those with Pr, Nd or a noble gas.", "properties": {"valence offset": {"bar": "missed, with a mean error in a change of 0.92 eV, against a bar of 0.35 and 1.76 for predicting no change", "least_change_taken_as_resolved": "0.95 eV"}, "conduction offset": {"bar": "missed, with a mean error in a change of 0.70 eV, against a bar of 0.35 and 1.42 for predicting no change", "least_change_taken_as_resolved": "0.95 eV"}}}, "warnings": ["Nothing tests whether the two crystals would react, or whether this interface could be grown. Other faces, endings or oxygen contents can give very different values."], "substrate": {"formula": "HfO2", "space_group": "P4_2/nmc", "lattice_lengths_A": [3.564, 3.564, 5.152], "face": "(001)", "cells_in_the_ending": 1, "outer_planes_before_relaxing": "O, Hf at 1.0 Å, O at 2.1 Å, O at 2.6 Å", "hse06_gap_eV": 6.3, "spin_orbit_coupling_included": true, "bare_ionisation_energy_eV": 9.05, "bare_electron_affinity_eV": 2.75}, "film": {"formula": "AgYTe2", "space_group": "P-42_1m", "lattice_lengths_A": [7.124, 7.124, 4.634], "face": "(001)", "cells_in_the_ending": 1, "outer_planes_before_relaxing": "Te₂, Y at 0.4 Å, Ag₂ at 1.3 Å, Y at 2.3 Å", "hse06_gap_eV": 1.44, "spin_orbit_coupling_included": true, "bare_ionisation_energy_eV": 5.1, "bare_electron_affinity_eV": 3.67}, "fit": "1 cell of AgYTe₂(001) on 4 of HfO₂(001), with [100] along [100], in 50.8 Å² and 124 atoms; the film is strained by +0.1% and +0.1% in the plane and +0.0% along its normal", "values": {"valence_offset_eV": 3.94, "conduction_offset_eV": -0.93, "work_of_separation_J_per_m2": 0.68, "shortest_distance_across_A": 2.28, "interface_dipole_eV": -0.02, "alignment": "straddling (type I), with the lower conduction edge in AgYTe₂ and the higher valence edge in AgYTe₂"}, "standard_errors": {}, "definitions": {"valence_offset_eV": "The film's valence edge less the substrate's.", "conduction_offset_eV": "The film's conduction edge less the substrate's.", "work_of_separation_J_per_m2": "The energy to part the interface into two relaxed slabs, with the film still strained.", "shortest_distance_across_A": "The shortest distance between an atom of the substrate and one of the film.", "interface_dipole_eV": "How far joining raises the film's levels against the substrate's, from where a common vacuum level puts them."}, "search": ["the learned potential PET-MAD, with D3's dispersion, relaxed 32 placings, and has a work of separation of 0.76 J/m² for this one", "HfO₂ ends, before relaxing and in one cell of its face, in O, Hf at 1.0 Å, O at 2.1 Å, O at 2.6 Å", "AgYTe₂ ends, before relaxing and in one cell of its face, in Te₂, Y at 0.4 Å, Ag₂ at 1.3 Å, Y at 2.3 Å"], "other_endings": [], "bonding": "shortest distance across 2.28 Å (Y–O, the film's atom first); contacts within 1.17 times their covalent radii and 0.7 Å of both atoms' shortest: Y–O 3.9 per nm² at 2.28–2.36 Å, Te–Hf 3.9 per nm² at 2.94–2.96 Å", "structure": {"cell_A": [[7.128, 0.0, 0.0], [0.0, 7.128, 0.0], [0.0, 0.0, 53.76]], "symbols": "O Hf O O Hf O O Hf O O Hf O O Hf O O Hf O O Hf O O Hf O O Hf O O Hf O O Hf O O Hf O O Hf O O Hf O O Hf O O Hf O O Hf O O Hf O O Hf O O Hf O O Hf O O Hf O O Hf O O Hf O O Hf O O Hf O O Hf O O Hf O Te Te Y Ag Ag Y Te Te Te Te Y Ag Ag Y Te Te Te Te Y Ag Ag Y Te Te Te Te Y Ag Ag Y Te Te Te Te Y Ag Ag Y Te Te", "substrate_atoms": 84, "positions_from_the_learned_potential_A": [[1.76, 0.01, 6.56], [1.76, 1.79, 7.5], [7.11, 1.79, 8.43], [1.76, 0.01, 9.16], [7.1, 0.0, 10.14], [7.12, 1.78, 11.14], [1.78, 0.0, 11.73], [1.78, 1.78, 12.75], [0.0, 1.78, 13.79], [1.78, 0.0, 14.29], [0.0, 0.0, 15.32], [0.0, 1.78, 16.36], [1.78, 0.0, 16.86], [1.78, 1.78, 17.9], [7.12, 2.07, 18.83], [1.68, 0.15, 19.53], [0.03, 6.98, 20.66], [7.09, 1.77, 21.38], [1.9, 0.05, 22.29], [2.38, 1.66, 23.37], [0.32, 2.07, 24.14], [1.76, 3.57, 6.56], [1.76, 5.35, 7.5], [7.11, 5.36, 8.43], [1.76, 3.57, 9.16], [7.1, 3.56, 10.14], [7.12, 5.35, 11.14], [1.78, 3.56, 11.73], [1.78, 5.35, 12.75], [0.0, 5.35, 13.79], [1.78, 3.56, 14.29], [0.0, 3.56, 15.32], [0.0, 5.35, 16.36], [1.78, 3.56, 16.86], [1.78, 5.35, 17.9], [0.02, 5.34, 18.99], [1.88, 3.61, 19.56], [7.1, 3.55, 20.4], [0.38, 5.19, 21.59], [2.19, 3.33, 22.35], [2.07, 5.26, 23.01], [0.52, 4.85, 24.32], [5.32, 0.01, 6.56], [5.32, 1.79, 7.5], [3.54, 1.79, 8.43], [5.33, 0.01, 9.16], [3.54, 0.0, 10.14], [3.56, 1.78, 11.14], [5.35, 0.0, 11.73], [5.35, 1.78, 12.75], [3.56, 1.78, 13.79], [5.35, 0.0, 14.29], [3.56, 0.0, 15.32], [3.56, 1.78, 16.36], [5.35, 0.0, 16.86], [5.35, 1.78, 17.9], [3.58, 1.76, 19.0], [5.44, 0.04, 19.62], [3.52, 7.08, 20.4], [3.93, 1.59, 21.62], [5.88, 6.94, 22.54], [5.76, 1.78, 23.05], [4.17, 1.9, 24.2], [5.32, 3.57, 6.56], [5.32, 5.35, 7.5], [3.54, 5.36, 8.43], [5.33, 3.57, 9.16], [3.54, 3.56, 10.14], [3.56, 5.35, 11.14], [5.35, 3.56, 11.73], [5.35, 5.35, 12.75], [3.56, 5.35, 13.79], [5.35, 3.56, 14.29], [3.56, 3.56, 15.32], [3.56, 5.35, 16.36], [5.35, 3.56, 16.86], [5.35, 5.35, 17.9], [3.56, 5.66, 18.81], [5.26, 3.71, 19.52], [3.59, 3.4, 20.64], [3.47, 5.32, 21.34], [5.5, 3.66, 22.23], [5.72, 5.21, 23.47], [3.78, 5.35, 23.94], [1.76, 4.54, 47.2], [5.79, 1.44, 47.2], [3.77, 6.56, 46.35], [0.22, 6.56, 45.84], [3.78, 2.99, 45.85], [0.21, 2.99, 45.04], [5.29, 5.05, 44.38], [2.26, 0.94, 44.38], [1.66, 4.44, 42.51], [5.89, 1.55, 42.51], [3.78, 6.56, 42.13], [0.22, 6.56, 41.19], [3.78, 3.0, 41.19], [0.21, 2.99, 40.25], [5.22, 5.11, 39.87], [2.34, 0.88, 39.86], [1.66, 4.44, 37.88], [5.89, 1.55, 37.88], [3.78, 6.56, 37.49], [0.22, 6.56, 36.55], [3.78, 3.0, 36.56], [0.21, 2.99, 35.62], [5.22, 5.11, 35.23], [2.34, 0.88, 35.23], [1.66, 4.44, 33.24], [5.89, 1.55, 33.25], [3.78, 6.56, 32.86], [0.22, 6.56, 31.92], [3.78, 3.0, 31.92], [0.21, 2.99, 30.98], [5.25, 5.11, 30.67], [2.32, 0.89, 30.67], [1.76, 4.41, 28.68], [5.99, 1.67, 28.47], [3.85, 6.66, 28.39], [0.16, 6.47, 27.59], [3.64, 2.77, 27.37], [0.47, 3.28, 26.01], [5.24, 4.98, 26.4], [2.2, 0.67, 26.19]], "relaxed_positions_A": [[1.76, 0.01, 6.56], [1.76, 1.79, 7.5], [7.11, 1.79, 8.43], [1.76, 0.01, 9.16], [7.1, 0.0, 10.14], [7.12, 1.78, 11.14], [1.78, 0.0, 11.73], [1.78, 1.78, 12.75], [0.0, 1.78, 13.79], [1.78, 0.0, 14.29], [0.0, 0.0, 15.32], [0.0, 1.78, 16.36], [1.78, 0.0, 16.86], [1.78, 1.78, 17.9], [7.11, 2.05, 18.82], [1.68, 0.13, 19.51], [0.04, 6.99, 20.67], [7.09, 1.77, 21.37], [1.91, 0.06, 22.27], [2.33, 1.66, 23.4], [0.3, 2.08, 24.13], [1.76, 3.57, 6.56], [1.76, 5.35, 7.5], [7.11, 5.36, 8.43], [1.76, 3.57, 9.16], [7.1, 3.56, 10.14], [7.12, 5.35, 11.14], [1.78, 3.56, 11.73], [1.78, 5.35, 12.75], [0.0, 5.35, 13.79], [1.78, 3.56, 14.29], [0.0, 3.56, 15.32], [0.0, 5.35, 16.36], [1.78, 3.56, 16.86], [1.78, 5.35, 17.9], [0.02, 5.31, 18.96], [1.89, 3.58, 19.55], [7.09, 3.54, 20.4], [0.4, 5.19, 21.55], [2.21, 3.33, 22.34], [2.07, 5.26, 23.01], [0.54, 4.83, 24.31], [5.32, 0.01, 6.56], [5.32, 1.79, 7.5], [3.54, 1.79, 8.43], [5.33, 0.01, 9.16], [3.54, 0.0, 10.14], [3.56, 1.78, 11.14], [5.35, 0.0, 11.73], [5.35, 1.78, 12.75], [3.56, 1.78, 13.79], [5.35, 0.0, 14.29], [3.56, 0.0, 15.32], [3.56, 1.78, 16.36], [5.35, 0.0, 16.86], [5.35, 1.78, 17.9], [3.58, 1.74, 18.96], [5.45, 0.01, 19.61], [3.52, 7.08, 20.39], [3.96, 1.58, 21.58], [5.9, 6.93, 22.54], [5.75, 1.77, 23.04], [4.14, 1.92, 24.15], [5.32, 3.57, 6.56], [5.32, 5.35, 7.5], [3.54, 5.36, 8.43], [5.33, 3.57, 9.16], [3.54, 3.56, 10.14], [3.56, 5.35, 11.14], [5.35, 3.56, 11.73], [5.35, 5.35, 12.75], [3.56, 5.35, 13.79], [5.35, 3.56, 14.29], [3.56, 3.56, 15.32], [3.56, 5.35, 16.36], [5.35, 3.56, 16.86], [5.35, 5.35, 17.9], [3.55, 5.65, 18.79], [5.25, 3.69, 19.5], [3.59, 3.39, 20.66], [3.46, 5.32, 21.3], [5.52, 3.66, 22.2], [5.73, 5.2, 23.49], [3.79, 5.34, 23.89], [1.77, 4.56, 47.27], [5.81, 1.47, 47.27], [3.79, 6.58, 46.41], [0.23, 6.58, 45.91], [3.79, 3.02, 45.91], [0.22, 3.01, 45.11], [5.3, 5.07, 44.45], [2.28, 0.97, 44.44], [1.67, 4.46, 42.58], [5.9, 1.57, 42.58], [3.79, 6.58, 42.19], [0.23, 6.58, 41.25], [3.79, 3.02, 41.26], [0.23, 3.02, 40.32], [5.24, 5.14, 39.93], [2.35, 0.9, 39.93], [1.67, 4.46, 37.94], [5.9, 1.57, 37.95], [3.79, 6.58, 37.56], [0.23, 6.58, 36.62], [3.79, 3.02, 36.62], [0.23, 3.02, 35.68], [5.24, 5.14, 35.3], [2.35, 0.9, 35.3], [1.67, 4.46, 33.31], [5.9, 1.57, 33.31], [3.79, 6.58, 32.92], [0.23, 6.58, 31.99], [3.79, 3.02, 31.99], [0.23, 3.02, 31.05], [5.26, 5.14, 30.7], [2.33, 0.9, 30.7], [1.78, 4.41, 28.71], [5.97, 1.7, 28.53], [3.85, 6.66, 28.43], [0.12, 6.47, 27.65], [3.64, 2.77, 27.35], [0.46, 3.27, 26.07], [5.24, 5.02, 26.38], [2.17, 0.64, 26.18]], "largest_force_eV_per_A": 0.011}, "run_times": ["structure search with the learned potential PET-MAD and D3 (124 atoms): 398 s on 16 vCPUs (AMD EPYC).", "r²SCAN+rVV10 potentials and edges of a bulk crystal in our DFT code, 2 runs (6 to 8 atoms): 4 to 6 s each on 16 vCPUs (AMD EPYC).", "HSE06 band edges of a bulk crystal in our DFT code, 2 runs (6 to 8 atoms): 7 to 19 s each on 16 vCPUs (AMD EPYC).", "r²SCAN+rVV10 relaxation of a slab in our DFT code, 3 runs (40 to 124 atoms): 35 to 449 s each on 16 vCPUs (AMD EPYC, Intel Xeon).", "r²SCAN+rVV10 single point of a slab in our DFT code, 3 runs (40 to 124 atoms): 30 to 220 s each on 16 vCPUs (AMD EPYC)."]}